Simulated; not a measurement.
{"film": "amorphous In–Zn oxide (In:Zn = 2:1)", "defect": "one Cl in place of an O", "series": "Cl atoms in place of O in amorphous In–Zn oxide (In:Zn = 2:1), from site to site", "method": "Plane-wave PAW DFT in our DFT code, at the one k-point (¼, ¼, ¼) and at the film's own fixed lattice. r²SCAN found the structures, with the middle of a smooth cutoff at 330 eV in the searches and then at 540 eV. HSE06, DD-PBE0 and HISS are single points at those structures, at 510 eV. DD-PBE0 has 1/ε∞ = 0.246 of exact exchange, by the film's calculated ε∞, and HISS is a double range-separated hybrid. An even number of electrons was relaxed without spin, and then tested for a lower magnetic state in r²SCAN, but not in the hybrids. \"HSE06, relaxed\" is no single point, but has each structure converged again in HSE06. At each charge DFT relaxed starting structures about the site. Where a first round of those gave a form of the wanted sort, with an even number of electrons, a learned potential proposed more. The lowest form of that sort was taken, which needn't be the lowest in the cell. Where hops were searched, it then settled, step by step, into any lower minimum that it reaches with its charge kept, either over less than 0.2 eV or, if that minimum is no hop away, by a way no higher than its lowest hop. The film wasn't annealed about it. At +1 it's the ion Cl⁻ at the chosen O's site, or within 2.5 Å of it. At −1, r²SCAN searched for a form that traps two further electrons on metals, of which one lies within 4.2 Å of that site or of the ion. Where there is none, or the level (+1/−1) lies over the conduction edge, it's a shallow donor as far as this search shows, and any such trap is at most metastable. Its starts had the ion at or beside its site, so that form and level are for an ion that has had no time to diffuse away. Parting into a neutral vacancy and a distant ion is often lower, and is estimated apart, where both were calculated. That adds the vacancy's formation energy to that of the added ion that is its cell's lowest in r²SCAN, with no interaction or barrier. Charge 0 wasn't searched, since all three traps of one electron that we tested gave it to the band in a larger cell. A hop moves the defect by over 1.5 Å, or changes which anions are bonded to each other. It keeps its charge all the way, and in r²SCAN has a barrier back of at least 0.15 eV. Ways on which the charge leaves for a band weren't aimed at, and don't count. A move of under 2.5 Å counts only if the ion both loses a metal and gains one. Changing places with an O was hardly searched. A hop may only cross the void that it's in, and leaving that can take several times as much, so the lowest doesn't show how mobile it is. Its hops were aimed at places between the film's atoms. Most leave its own site vacant, though an O may move in. Those by way of a second vacancy, which may be far lower, weren't searched. A hop's barrier is r²SCAN's highest saddle over the start, with no zero-point energy or correction for images. Where it has several, those within 0.1 eV of that one were tested too, and some lower ones, as where its prefactor is large. Its rate adds the waiting time over any of them that lengthens the wait by a quarter or more in some method. An untested one may still be the slowest. A rate is along that one way, and counts no time in any minimum but the start. A hop's end may fall further. A single hop may be undone, so these aren't the activation energies of diffusion. Climbing-image nudged elastic bands (NEBs) ran towards the likeliest neighbouring minima. A saddle was sought at each hump, and any that converged was relaxed down both sides, until saddles, or NEBs with no hump, joined the two ends, or a few rounds had run. The lowest hops found are given, with each sort of end in turn. Rates are from harmonic transition-state theory with quantum modes and no thermal expansion, times Skodje and Truhlar's tunnelling factor for a parabolic barrier. A prefactor is one saddle's rate divided by exp(−barrier/kT), so it includes the zero-point energy, which the barrier leaves out. Every method's rate has r²SCAN's prefactor, in which any other mode within 15 cm⁻¹ of zero counts as 15. The modes are the whole cell's, at the lower cutoff. Structures and charges are r²SCAN's. A way that was still unjoined after a few rounds of NEBs was dropped, unless those put it under every joined hop, in which case more were run. In, Ga and Zn count as bonded to O, F or N within 2.65, 2.35 and 2.5 Å, and to Cl within 0.35 more. Two anions are bonded within 2.1 Å, or 2.3 with Cl. A metal's count of O leaves out an added O₂. Its bond to O is broken or made if it passes that length by 0.15 Å on both sides.", "film's_making": "The film is modelled by 8 cubic, periodic and stoichiometric cells of 168 atoms, with no surface and no hydrogen of their own. A learned potential cooled each from a melt, at 30 K/ps from 1,900 to 700 K, at no pressure. Most compositions were cooled more slowly, but those like this one then tend to crystallise. r²SCAN relaxed the cells to zero pressure, though a cube keeps a shear stress of about 1 GPa, and aged them: it put a vacancy (neutral, and +2) or a proton at each O, or a hydride beside each metal atom, relaxed, undid that and relaxed again, and kept any form that was over 0.04 eV lower with no O–O or metal–metal bond. A wider search can still find lower ones. A sputtered or ALD film isn't made so, and its structure may differ.", "known_errors": "At 14 sites of seven such defects in two compositions, r²SCAN's search was repeated with about twice the starts and paths. Two, of F and Cl in an O's place, found lower starts and hadn't ended. Of the others' 14 lowest barriers, eight stayed within 0.05 eV, and six fell, by 3 to 23%, so a lower hop is often missed. Converged again in cells four times as large, in r²SCAN at the lower cutoff, 13 barriers moved by 0.06 eV (root mean square; 4% of their mean), and one of them by about 20%. Another, which moves 26 atoms, didn't converge there. At the same structures, 94 r²SCAN barriers, none of them O₂'s, differed in VASP by 0.05 eV (root mean square; 4% of their mean), and the oxide ion's by 9%. Against the RPA at the same structures, 131 barriers of F, Cl, N₂ and the oxide ion differed by 8% in r²SCAN, 4% in HSE06, 5% in DD-PBE0 and 14% in HISS (root mean squares, over their mean of 1.3 eV). These defects' prefactors weren't tested, and nor was the harmonic approximation.", "lab_check": "We know of no measured barrier or rate that is surely this defect's, so these values are unchecked.", "cell": {"atoms": "In48 Zn24 O96", "side_Å": 13.08, "film's_density_g/cm³": 6.48}, "site": "cell 8, site 105 (In4), an O that was chosen at random, apart from its cell's others", "charges": [{"charge": "+1", "start": {"it_is": "a chloride ion", "its_anions": [{"atom": "Cl", "its_metals_(and_how_many_O_each_has)": "In at 2.58 Å (5 O), In at 2.69 Å (5 O), In at 2.81 Å (5 O), In at 2.83 Å (4 O)", "Bader_charge_e": -0.69}]}, "search": "36 relaxations at neighbouring places, 29 NEBs and 24 saddles, some of which may be the same", "hops": [{"hop": "Cl shifts within its site", "its_move_Å": 1.91, "its_metals": {"kept": "In2", "lost": "In2", "gained": "In2"}, "from_its_site_at_the_start_and_the_end_Å": [1.4, 0.7], "an_O_ends_within_1_Å_of_where_it_was": false, "saddles_on_the_way": 2, "film's_change": {"furthest_move": "Cl by 1.91 Å", "move_over_0.5_Å": "1 Cl, 10 O, 2 In and 2 Zn", "bonds_broken": "3 In–O and 2 Zn–O", "bonds_made": "7 In–O and 5 Zn–O"}, "saddle": {"its_unstable_mode_moves_most": "In", "its_anions": [{"atom": "Cl", "its_metals_(and_how_many_O_each_has)": "In at 2.44 Å (4 O), In at 2.50 Å (5 O), In at 2.62 Å (4 O), In at 2.89 Å (6 O), In at 2.95 Å (6 O)", "Bader_charge_e": -0.65}], "moving_O's_metals": "In at 1.98 Å (5 O), In at 2.09 Å (6 O), In at 2.11 Å (5 O)", "atoms_within_3.5_Å_of_the_moving_O_xyz": "O 0.00 0.00 0.00; In 1.62 0.42 1.06; In -0.67 -1.67 1.06; In -1.58 0.33 -1.36; Cl -0.08 -1.42 -2.32; O -2.31 -1.48 -0.41; O -1.74 -0.29 2.33; O 1.04 -1.21 2.47; O 0.80 2.11 1.98; O 3.12 -0.05 -0.40; O -0.54 1.55 -2.78; O -2.49 1.98 -0.59; O 0.09 -3.28 -0.17; In 2.45 -1.62 -1.63", "imaginary_wavenumber_cm⁻¹": 50}, "end": {"it_is": "a chloride ion", "its_anions": [{"atom": "Cl", "its_metals_(and_how_many_O_each_has)": "In at 2.47 Å (5 O), In at 2.51 Å (5 O), In at 2.65 Å (5 O), In at 2.95 Å (6 O)", "Bader_charge_e": -0.66}]}, "end_over_the_start_eV": {"r²SCAN": 1.19, "HSE06": 1.15, "DD-PBE0": 1.15, "HISS": 1.21, "HSE06, relaxed": 1.18}, "barrier_eV": {"r²SCAN": 1.4, "HSE06": 1.35, "DD-PBE0": 1.35, "HISS": 1.36, "HSE06, relaxed": 1.37}, "barrier's_range_across_methods": {"eV": 0.05, "percent_of_their_mean": 4}, "zero-point_change_eV": -0.01, "rates": {"100 °C": {"prefactor_THz": 4.1, "log10_of_the_rate_per_second": {"r²SCAN": -6.3, "HSE06": -5.6, "DD-PBE0": -5.6, "HISS": -5.7, "HSE06, relaxed": -5.9}, "range_in_decades": 0.7}, "250 °C": {"prefactor_THz": 4.1, "log10_of_the_rate_per_second": {"r²SCAN": -0.8, "HSE06": -0.4, "DD-PBE0": -0.4, "HISS": -0.5, "HSE06, relaxed": -0.6}, "range_in_decades": 0.5}, "400 °C": {"prefactor_THz": 4.1, "log10_of_the_rate_per_second": {"r²SCAN": 2.2, "HSE06": 2.5, "DD-PBE0": 2.5, "HISS": 2.4, "HSE06, relaxed": 2.3}, "range_in_decades": 0.4}}, "notes": ["Much of the cell rearranges on the way, so its barrier and prefactor may depend strongly on the cell's size."]}], "barriers_of_the_other_hops_that_were_found,_in_r²SCAN_at_the_lower_cutoff_eV": [2.24, 2.25], "notes": ["While its hops were searched, it settled 0.07 eV under the first search's lowest form, in r²SCAN, and they start from there."]}], "note_on_the_runs": "A run of rough relaxations has up to four, with the time of all and the steps of the longest.", "run_times": ["rough r²SCAN relaxations of a search, in our DFT code, 10 runs (168 atoms): 308 to 1,022 s each on 4 vCPUs (AMD EPYC, AMD EPYC 9755, Intel Xeon).", "rough r²SCAN bands, with their saddles and descents, in our DFT code, 29 runs (168 atoms): 208 to 3,586 s each on 4 vCPUs (AMD EPYC, AMD EPYC 9755, Intel Xeon).", "r²SCAN saddle search and single point, in our DFT code (168 atoms): 284 s on 8 vCPUs (AMD EPYC 9755).", "single points in HSE06, DD-PBE0, HISS, with the search for lower states, in our DFT code, 2 runs (168 atoms): 40 to 50 s each on one H100.", "HSE06 saddle search and single point, in our DFT code (168 atoms): 39 s on one H100.", "r²SCAN relaxation and single point, in our DFT code (168 atoms): 306 s on 8 vCPUs (AMD EPYC 9755).", "HSE06 relaxation and single point, in our DFT code (168 atoms): 21 s on one H100.", "the whole cell's rough r²SCAN force constants, by finite differences, in our DFT code, 2 runs (168 atoms): 188 to 235 s each on one H100."]}